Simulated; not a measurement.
{"formula": "Sr2IrSi2", "space_group": "C2/m", "property": "orbital make-up of the electronic states", "method": {"name": "r²SCAN, with Löwdin's projections of the states", "program": "our DFT code", "known_error": "In our tests on 61 crystals, our DFT code and VASP agreed within 0.05 eV on a centre and 1 point on a share nine times in ten, but another choice of orbitals often changes a share by 10 to 60% of itself, and typically moves a centre by 0.1 eV, or by 0.3 for an early metal's d and 0.7 for a metal's p."}, "notes": ["Our DFT code projects the states on free atoms' orbitals, made orthogonal by Löwdin's method, and our own script averages over energy, so counts and shares are approximate.", "A shell's centre is the mean energy of the middle 80% of its filled states, over all its element's atoms, and its marks are the means around their 10% and 90% points. Its count includes its share of the bonds, so a formally empty shell has one too.", "Energies are from the Fermi level, and states are counted down to −12 eV, or −17 for Si 3p. A shell may have gaps between its marks, so its centre is a mean and needn't be a level. Weight in a distant band can pull a mark far out, and the centre too.", "Densities of states are of both spins, and are converged to about 5%, except beside narrow peaks and in dips. Those at the Fermi level are averaged over about 0.1 eV, so beside a steep edge they take in its tail.", "The rest of the states lies in shells that aren't named, such as most elements' outer s, or in no orbital, as between the atoms. Most metals' empty p shells aren't projected on, so their neighbours' counts and shares take in part of that weight.", "The empty d shell of Sr is projected on for the shares, and not for the counts.", "The d shell of Sr is wide enough to take in part of the neighbours' states, so its weight at the Fermi level can be too high.", "These states are calculated without spin–orbit coupling, which would split Ir 5d."], "structure": {"cell": {"a": 12.131, "b": 4.332, "c": 10.649, "beta": 121.36}, "sites": [["Sr", "4i", 0.0089, 0, 0.1696], ["Sr", "4i", 0.1812, 0, 0.6008], ["Ir", "4i", 0.2835, 0, 0.1277], ["Si", "4i", 0.3192, 0, 0.9295], ["Si", "4i", 0.5096, 0, 0.6272]], "relaxed_in": "r²SCAN", "starting_structure": "a guess, made by putting other elements into a known structure and scaling its cell"}, "values": {"filled_shells": {"Ir 5d": {"electrons_per_atom": 8.2, "centre_eV": -3.13, "lower_mark_eV": -5.3, "upper_mark_eV": -1.2}, "Si 3p": {"electrons_per_atom": 3.3, "centre_eV": -2.59, "lower_mark_eV": -5.1, "upper_mark_eV": -0.6}}, "states_at_the_fermi_level_per_eV_per_atom": 0.34, "mean_states_per_eV_per_atom_in_ranges_from_the_fermi_level": {"−1.5 to 0 eV": 0.56, "−0.3 to 0 eV": 0.42, "0 to 0.3 eV": 0.29, "0 to 1.5 eV": 0.54}, "shares_at_the_fermi_level_percent": {"Sr 4d": 37, "Si 3p": 32, "Ir 5d": 20, "the rest": 12}, "states_at_the_fermi_level_per_eV_per_atom_of_its_element": {"Sr 4d": 0.32, "Ir 5d": 0.33, "Si 3p": 0.27}}, "ground_state": {"method": "r²SCAN", "program": "our DFT code", "energy_above_hull_meV_per_atom": 91, "magnetic_order": "none"}, "notes_on_the_results": {"notes": ["Within 1.5 eV of the Fermi level the density of states, per eV and atom and averaged over about 0.1 eV, is highest (0.81) at +1.35 eV. Within 1.5 eV of the Fermi level it is lowest (0.28) at +0.15 eV."]}, "run_times": {"this_property": ["Our DFT code, r²SCAN single point with density of states, 2 runs (10 atoms, 9×9×9 k-mesh, 17×17×17 k-mesh for the density of states): 94 s to 1.8 min each on 16 vCPUs (AMD EPYC).", "Of these, the runs added for the analysis of the shells (methods run: r²SCAN) used 28 vCPU-minutes.", "Of these, the runs added for the analysis of the Fermi level (methods run: r²SCAN) used 25 vCPU-minutes.", "A calculation may also rest on runs that weren't added for it."]}}